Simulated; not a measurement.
{"material": "amorphous Al₅₉Sc₂₀Si₁₆Sr₅ oxide", "family": "silicate, aluminate and oxynitride glasses", "design": {"Al": 59, "Mg": 0, "Sr": 5, "La": 0, "Y": 0, "Sc": 20, "Ta": 0, "Ti": 0, "nitrogen": 0}, "nominal_atomic_percent": {"Al": 23.09, "Sc": 7.83, "Si": 6.26, "Sr": 1.96, "O": 60.86}, "method": "One small cell of this glass, which a learned potential quenched from the melt. r²SCAN in the DFT code relaxed the atoms without spin, in a cell whose volume the potential had set, and HSE06 was run on the result. A gap lies between a cell's highest filled and lowest empty levels at Γ, so tail and defect states count. The formation energy is from the elements' crystals and O₂ and N₂ molecules, with no correction. The quench is many orders of magnitude faster than any real melt's, and the glass has no hydrogen or pores, so a deposited film may be denser or lighter. This composition may crystallise or unmix when it is really melted.", "check_against_measurements": "None of these values has been checked against measurements.", "atoms_in_the_cell": {"Al": 18, "O": 48, "Sc": 6, "Si": 5, "Sr": 2}, "shows_crystalline_order": false, "formation_energy_ev_per_atom": -3.222, "r2scan_gap_ev": 4.481, "hse06_gap_ev": 5.586, "relaxation": {"converged": true, "steps": 15, "energy_change_ev": -0.134, "largest_force_left_ev_per_angstrom": 0.044}, "structure_from_the_learned_potential": {"cubic_cell_side_angstrom": 9.967, "positions_angstrom": {"Al": [[3.585, 2.061, 8.257], [3.436, 9.11, 8.872], [0.285, 5.408, 7.914], [8.498, 2.666, 2.913], [8.326, 7.057, 3.074], [5.605, 1.792, 2.673], [5.533, 1.822, 5.985], [9.944, 2.978, 9.961], [4.304, 3.994, 0.565], [2.907, 1.365, 1.604], [3.879, 4.904, 5.351], [5.339, 7.179, 3.681], [6.372, 4.309, 4.545], [2.191, 6.426, 9.962], [9.299, 4.924, 5.023], [6.672, 8.421, 8.905], [4.441, 8.518, 1.264], [1.248, 0.711, 9.474]], "O": [[4.138, 0.116, 2.072], [5.22, 1.185, 4.332], [9.353, 9.244, 6.015], [2.615, 3.609, 5.289], [6.371, 7.899, 7.181], [9.779, 1.561, 8.893], [1.597, 9.409, 8.276], [5.66, 7.305, 1.831], [2.923, 5.052, 0.788], [9.022, 0.999, 3.229], [1.774, 6.28, 8.251], [7.029, 7.569, 4.13], [0.577, 1.776, 5.849], [4.163, 2.716, 1.874], [7.63, 4.969, 5.59], [1.101, 8.116, 2.929], [8.742, 8.345, 1.925], [0.647, 6.829, 0.731], [2.168, 1.097, 3.323], [5.256, 3.583, 5.733], [9.529, 4.381, 9.066], [4.586, 3.247, 8.985], [5.149, 8.97, 9.583], [9.566, 3.794, 3.734], [4.273, 1.122, 6.974], [3.111, 0.838, 9.601], [3.056, 7.952, 0.274], [4.805, 8.213, 5.107], [2.442, 6.031, 4.503], [0.406, 4.385, 6.396], [1.49, 2.275, 0.786], [7.063, 6.841, 9.578], [6.795, 3.084, 3.342], [2.064, 2.791, 7.775], [9.458, 6.785, 7.17], [7.735, 5.775, 2.082], [0.61, 9.65, 0.812], [6.657, 0.887, 1.676], [7.926, 9.623, 8.961], [3.615, 8.207, 7.395], [5.08, 5.436, 4.005], [2.075, 8.679, 5.081], [7.134, 1.798, 6.737], [5.787, 4.877, 0.597], [4.609, 5.968, 6.594], [3.649, 7.842, 3.047], [9.42, 6.579, 4.39], [8.748, 2.615, 1.185]], "Sc": [[0.475, 0.38, 4.387], [8.687, 0.768, 7.358], [1.282, 8.008, 6.992], [3.705, 9.881, 4.144], [8.364, 0.468, 1.034], [8.163, 7.592, 5.888]], "Si": [[0.347, 8.2, 1.477], [2.27, 7.507, 3.902], [1.458, 3.06, 6.305], [4.843, 7.573, 6.595], [6.612, 6.177, 1.012]], "Sr": [[6.562, 4.413, 8.0], [1.863, 3.977, 2.853]]}}, "structure_relaxed_by_dft": {"cubic_cell_side_angstrom": 9.967, "positions_angstrom": {"Al": [[3.562, 2.089, 8.278], [3.435, 9.114, 8.865], [0.291, 5.423, 7.928], [8.513, 2.728, 2.905], [8.355, 7.086, 3.103], [5.61, 1.824, 2.696], [5.503, 1.811, 5.996], [9.939, 2.957, 9.966], [4.283, 4.017, 0.587], [2.87, 1.371, 1.608], [3.9, 4.925, 5.388], [5.372, 7.199, 3.693], [6.378, 4.314, 4.57], [2.18, 6.415, 9.869], [9.297, 4.948, 5.034], [6.659, 8.427, 8.928], [4.42, 8.487, 1.262], [1.224, 0.647, 9.483]], "O": [[4.09, 0.104, 2.048], [5.155, 1.201, 4.329], [9.312, 9.282, 6.031], [2.644, 3.611, 5.313], [6.367, 7.933, 7.194], [9.787, 1.528, 8.911], [1.574, 9.351, 8.276], [5.69, 7.323, 1.838], [2.887, 5.075, 0.79], [9.029, 1.061, 3.246], [1.855, 6.221, 8.131], [7.054, 7.611, 4.146], [0.599, 1.826, 5.858], [4.151, 2.72, 1.887], [7.633, 4.983, 5.596], [1.21, 7.556, 2.662], [8.847, 8.351, 1.965], [0.535, 6.918, 0.323], [2.152, 1.101, 3.329], [5.264, 3.585, 5.754], [9.573, 4.381, 9.088], [4.562, 3.274, 9.007], [5.132, 8.984, 9.59], [9.583, 3.863, 3.708], [4.253, 1.146, 7.009], [3.068, 0.842, 9.587], [3.053, 7.922, 0.248], [4.78, 8.188, 5.116], [2.521, 6.03, 4.567], [0.399, 4.408, 6.393], [1.481, 2.306, 0.824], [7.043, 6.841, 9.591], [6.803, 3.098, 3.354], [2.061, 2.855, 7.801], [9.493, 6.822, 7.186], [7.776, 5.801, 2.099], [0.724, 9.64, 0.915], [6.639, 0.846, 1.729], [7.916, 9.622, 9.028], [3.606, 8.225, 7.375], [5.105, 5.451, 4.033], [1.947, 8.663, 4.902], [7.107, 1.722, 6.724], [5.787, 4.87, 0.666], [4.653, 5.96, 6.655], [3.686, 7.85, 3.036], [9.411, 6.622, 4.453], [8.705, 2.592, 1.17]], "Sc": [[0.444, 0.462, 4.441], [8.629, 0.738, 7.417], [1.315, 7.967, 6.963], [3.665, 9.874, 4.08], [8.357, 0.465, 1.131], [8.174, 7.618, 5.913]], "Si": [[0.389, 8.112, 1.358], [2.294, 7.435, 3.836], [1.472, 3.105, 6.328], [4.851, 7.57, 6.606], [6.629, 6.177, 1.036]], "Sr": [[6.489, 4.475, 8.004], [1.901, 4.004, 2.891]]}}, "run_times": ["a learned potential's quench at 7 K/ps in LAMMPS, 4 melts to a run, 4 runs (401 atoms): 3,171 to 3,285 s each on 4 vCPUs (AMD EPYC).", "a learned potential's quench of 6 small cells in LAMMPS (79 atoms): 360 s on 4 vCPUs (AMD EPYC).", "r²SCAN relaxation, 6 runs (77 to 82 atoms): 17 to 77 s each on 16 vCPUs (AMD EPYC).", "r²SCAN single point, 6 runs (77 to 82 atoms): 6 to 11 s each on 16 vCPUs (AMD EPYC).", "HSE06 single point, 6 runs (77 to 82 atoms): 15 to 24 s each on 16 vCPUs (AMD EPYC, Intel Xeon)."]}